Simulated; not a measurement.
{"formula": "Ni2PTe2", "space_group": "P6_3/mmc", "property": "orbital make-up of the electronic states", "method": {"name": "r²SCAN+rVV10, with Löwdin's projections of the states", "program": "our DFT code", "known_error": "In our tests on 61 crystals, our DFT code and VASP agreed within 0.05 eV on a centre and 1 point on a share nine times in ten, but another choice of orbitals often changes a share by 10 to 60% of itself, and typically moves a centre by 0.1 eV, or by 0.3 for an early metal's d and 0.7 for a metal's p."}, "notes": ["Our DFT code projects the states on free atoms' orbitals, made orthogonal by Löwdin's method, and our own script averages over energy, so counts and shares are approximate.", "A shell's centre is the mean energy of the middle 80% of its filled states, over all its element's atoms, and its marks are the means around their 10% and 90% points. Its count includes its share of the bonds, so a formally empty shell has one too.", "Energies are from the Fermi level, and states are counted down to −12 eV, or −17 for P 3p, Te 5s and Te 5p. A shell may have gaps between its marks, so its centre is a mean and needn't be a level. Weight in a distant band can pull a mark far out, and the centre too.", "Densities of states are of both spins, and are converged to about 5%, except beside narrow peaks and in dips. Those at the Fermi level are averaged over about 0.1 eV, so beside a steep edge they take in its tail.", "The rest of the states lies in shells that aren't named, such as most elements' outer s, or in no orbital, as between the atoms. Most metals' empty p shells aren't projected on, so their neighbours' counts and shares take in part of that weight.", "These states are calculated without spin–orbit coupling, which would split Te 5p."], "structure": {"cell": {"a": 3.565, "c": 17.787}, "sites": [["Ni", "4e", 0, 0, 0.1837], ["P", "2c", "1/3", "2/3", 0.25], ["Te", "4f", "1/3", "2/3", 0.6014]], "relaxed_in": "r²SCAN+rVV10", "starting_structure": "a guess, made by putting other elements into another crystal's structure, and relaxing or resizing it with learned potentials"}, "values": {"filled_shells": {"Ni 3d": {"electrons_per_atom": 8.8, "centre_eV": -2.77, "lower_mark_eV": -4.7, "upper_mark_eV": -1.3}, "P 3p": {"electrons_per_atom": 3.6, "centre_eV": -4.74, "lower_mark_eV": -7.0, "upper_mark_eV": -1.6}, "Te 5s": {"electrons_per_atom": 1.9, "centre_eV": -11.8, "lower_mark_eV": -13.3, "upper_mark_eV": -7.4}, "Te 5p": {"electrons_per_atom": 4.2, "centre_eV": -3.56, "lower_mark_eV": -6.3, "upper_mark_eV": -0.9}}, "states_at_the_fermi_level_per_eV_per_atom": 0.5, "mean_states_per_eV_per_atom_in_ranges_from_the_fermi_level": {"−1.5 to 0 eV": 0.5, "−0.3 to 0 eV": 0.45, "0 to 0.3 eV": 0.54, "0 to 1.5 eV": 0.57}, "shares_at_the_fermi_level_percent": {"Te 5p": 47, "Ni 3d": 37, "P 3p": 9, "Te 5s": 1, "the rest": 7}, "states_at_the_fermi_level_per_eV_per_atom_of_its_element": {"Ni 3d": 0.45, "P 3p": 0.21, "Te 5s": 0.013, "Te 5p": 0.58}}, "ground_state": {"method": "r²SCAN+rVV10", "program": "our DFT code", "energy_above_hull_meV_per_atom": 79, "magnetic_order": "none"}, "notes_on_the_results": {"notes": ["Within 1.5 eV of the Fermi level the density of states, per eV and atom and averaged over about 0.1 eV, is highest (0.92) at the lower end of that range. Within 1.5 eV of the Fermi level it is lowest (0.43) at −1.10 eV."]}, "run_times": {"this_property": ["Our DFT code, r²SCAN+rVV10 single point with density of states (10 atoms, 432 k-points, 1,764-point k-mesh for the density of states): 23 s on 16 vCPUs (Intel Xeon)."]}}